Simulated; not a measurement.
{"formula": "LiBa3TaO6", "space_group": "R-3c", "property": "effective masses", "method": {"name": "r²SCAN without spin–orbit coupling or phonons, as the bare bands' conductivity masses, averaged over each edge's carriers at 300 K", "program": "The DFT code and BoltzTraP2 26.3.1", "known_error": "We have no test on bands as narrow as its holes', whose masses depend strongly on the functional, and whose real carriers often hop as small polarons, while in our tests the electrons' masses of 12 semiconductors were 8% off HSE06's."}, "notes": ["A carrier's mass is the harmonic mean over directions.", "The distance to the next band is the least at one k-point, among the states within 0.1 eV of the edge.", "Coordinates of k are in the reciprocal axes of the conventional cell.", "The remaining notes are on the crystal's structure and ground state.", "In a wide-gap oxide of Ti, V, Nb, Ta, Mo or W, the gap in r²SCAN is typically 0 to 15% below the measured edge of absorption, by our tests."], "structure": {"cell": {"a": 10.331, "c": 11.512}, "sites": [["Li", "6a", 0, 0, 0.25], ["Ba", "18e", 0.3517, 0, 0.25], ["Ta", "6b", 0, 0, 0], ["O", "36f", 0.0204, 0.1661, 0.3973]], "relaxed_in": "r²SCAN", "starting_structure": "a guess, made by putting other elements into another crystal's structure, and relaxing or resizing it with learned potentials"}, "values": {"electron_mass_mₑ": 0.94, "electron_masses_by_direction_mₑ": {"in the ab plane": 1.5, "along c": 0.54}, "electron_density_of_states_mass_mₑ": 2.2, "effective_density_of_conduction_states_at_300_K_per_cm3": 8.3e+19, "conduction_bottom_at": "zone-boundary point k = (0.5, 0.5, 0)", "distance_to_the_next_conduction_band_eV": 0.44, "hole_mass_mₑ": 4.3, "hole_masses_by_direction_mₑ": {"in the ab plane": 6.4, "along c": 2.6}, "hole_density_of_states_mass_mₑ": 11, "effective_density_of_valence_states_at_300_K_per_cm3": 9.6e+20, "valence_top_at": "near k = (0, 0.28, 0.91)", "distance_to_the_next_valence_band_eV": 0.0}, "ground_state": {"method": "r²SCAN", "program": "dft", "energy_above_hull_meV_per_atom": 0, "magnetic_order": "none"}, "notes_on_the_results": {"notes": ["The valence band comes within 0.02 eV of its top at the zone-boundary point k = (0.5, 0.5, 0) too."]}, "run_times": {"this_property": ["r²SCAN single point with band energies, 5 runs (22 atoms, 32 k-points): from 10 s (bands at 26 k-points) to 47 s (bands at 320 k-points) on 16 vCPUs (Intel Xeon), summing to 2.2 min.", "r²SCAN single point with band energies (22 atoms, 32 k-points, bands at 1 k-point): 12 s on 4 vCPUs (Intel Xeon).", "BoltzTraP2, band interpolation and Boltzmann transport (22 atoms, 13 bands, 421 irreducible k-points): 5 s on 4 vCPUs (Intel Xeon).", "Together these used 36 vCPU-minutes."]}}